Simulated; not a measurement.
{"formula": "La4As2S9", "space_group": "Pbcn", "property": "effective masses", "method": {"name": "r²SCAN+rVV10 without spin–orbit coupling or phonons, as the bare bands' conductivity masses, averaged over each edge's carriers at 300 K", "program": "The DFT code and BoltzTraP2 26.3.1", "known_error": "In our tests against HSE06 with spin–orbit coupling, r²SCAN's mean masses were 8% off for the electrons of 12 semiconductors and 13% off for the holes of nine, which were mostly too light."}, "notes": ["A carrier's mass is the harmonic mean over directions.", "The distance to the next band is the least at one k-point, among the states within 0.1 eV of the edge.", "A density-of-states mass gives the effective density of states at 300 K, and can lie under the conductivity mass where a band isn't parabolic.", "The remaining notes are on the crystal's structure and ground state.", "The gap in r²SCAN+rVV10 is typically 20 to 30% too narrow, by our tests."], "values": {"electron_mass_mₑ": 2.7, "electron_masses_by_direction_mₑ": {"along b": 1.5, "along c": 2.8, "along a": 12}, "electron_density_of_states_mass_mₑ": 2.9, "effective_density_of_conduction_states_at_300_K_per_cm3": 1.3e+20, "conduction_bottom_at": "Γ", "distance_to_the_next_conduction_band_eV": 0.0, "hole_mass_mₑ": 2.3, "hole_masses_by_direction_mₑ": {"along c": 2.0, "along a": 2.1, "along b": 2.9}, "hole_density_of_states_mass_mₑ": 2.0, "effective_density_of_valence_states_at_300_K_per_cm3": 7.1e+19, "valence_top_at": "Γ", "distance_to_the_next_valence_band_eV": 0.0}, "structure": {"cell": {"a": 29.626, "b": 7.102, "c": 7.155}, "sites": [["La", "8d", 0.0565, 0.2048, 0.0435], ["La", "8d", 0.2066, 0.2941, 0.3156], ["As", "8d", 0.0956, 0.3048, 0.5694], ["S", "4c", 0, 0.9382, 0.25], ["S", "8d", 0.0405, 0.4158, 0.3852], ["S", "8d", 0.1196, 0.0758, 0.369], ["S", "8d", 0.1429, 0.4492, 0.0185], ["S", "8d", 0.2361, 0.0006, 0.0672]], "relaxed_in": "r²SCAN+rVV10", "starting_structure": "a guess, made by putting other elements into another crystal's structure, and relaxing or resizing it with learned potentials"}, "ground_state": {"method": "r²SCAN+rVV10", "program": "dft", "energy_above_hull_meV_per_atom": 0, "magnetic_order": "none"}, "run_times": {"this_property": ["r²SCAN+rVV10 single point with band energies, 7 runs (60 atoms, 12 k-points): from 21 s (bands at 1 k-point) to 19 min (bands at 320 k-points) on 16 vCPUs, summing to 35 min.", "BoltzTraP2, band interpolation and Boltzmann transport (60 atoms, 22 bands, 222 irreducible k-points): 4 s on 4 vCPUs (AMD EPYC).", "Together these used 9.4 vCPU-hours."]}}